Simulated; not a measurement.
{"reaction": "Zn(CH3)2 + HCl → Zn(CH3)Cl + CH4", "what": "Protolysis in the gas: the Cl of HCl takes the place of CH3 on Zn, and that leaves with its H.", "about": "One reaction of two uncharged molecules in the gas. The first is a precursor for atomic layer or chemical vapour deposition, a fragment of one or the product of its earlier exchanges, and the other a co-reactant, etchant, by-product or radical that it may meet. Such reactions run where doses overlap, and are only analogues of those on a surface. The reaction was listed by rule, so the same pair may react faster in another way, and its molecules may never have been made. Each is taken as a monomer, though some, such as BH3 and many of Al's, dimerise. Formulas show which atoms are joined, and no multiple bonds.", "method": {"program": "PySCF 2.15.1, in Gaussian basis sets with density fitting. Elements beyond Kr have scalar-relativistic core potentials, and lighter ones no relativity.", "search": "The learned potential OrbMol-v2 searched each molecule's shapes, conformers and spins. It sought the path from random guesses with the bonds half made, and by drawing the free molecules together, and followed each saddle down on both sides. Isomers of one complex are taken to interconvert freely.", "structures": "The lowest few forms of each molecule and the lowest path's saddles were relaxed in ωB97X-D3(BJ), in def2-TZVP with def2-SVP on C and H. So were that path's intermediates, and the reactants' complex and the deepest one where the potential binds them by over 34 kJ/mol, in one whole spin. That functional also gave the harmonic vibrations (by finite differences), the dipoles, the Mayer bond orders and the Hirshfeld charges, whose free atoms are spherical, spin-restricted Hartree–Fock ones.", "energies": "Single points on those structures in def2-TZVPD, with no counterpoise correction. ωB97M-V is the main method, and each molecule has the spin that is lowest in it. Open shells are unrestricted, and so is a singlet saddle, pair's complex or molecule with a partly filled d shell, where ωB97X-D3(BJ) finds that lower. Those states were tested for stability only in that functional, from which the others start. The d⁰ molecules of Cr, Ru and Os were tested too, unless a doubt says otherwise, but are taken as open shells only where all four functionals prefer that by 8 kJ/mol or more, since exact exchange favours it. Other singlet molecules are restricted and untested. r²SCAN has no exact exchange, and usually puts barriers too low. Spin–orbit coupling is left out, but for the levels of free O, OH and halogen atoms, which are from separate first-order PBE0 runs in our DFT code.", "CCSD(T)": "On restricted Hartree–Fock orbitals with a frozen core, in def2-TZVPP, plus MP2's change on going to def2-QZVPP. It isn't extrapolated to a complete basis. Transition metals' outer s and p shells, and the d shells of Ga to Br and In to I, are correlated in these valence bases with no counterpoise correction, which overbinds their saddles and complexes (by up to 26 kJ/mol, or 39%, in a few tests in MP2).", "thermal_terms": "Ideal gases at 1 bar, of rigid rotors with unscaled harmonic vibrations, each in one conformer. The entropy of modes under about 100 cm⁻¹ is damped by Grimme's formula. All the methods share these terms.", "rates": "Transition-state theory from the free reactants over each saddle, with Eckart's tunnelling. That is in series with their meeting, as hard spheres 5 Å across, and with the products' parting, by detailed balance with such a meeting (or for a single product, with its falling apart at kT/h). They're forward rates, in the limit of high pressure, with any complex in a steady state. An error of 10 kJ/mol changes one eightfold at 300 °C. The shared entropies' error can be tenfold too, and isn't in the spread."}, "known_errors": ["Against measurements on small molecules, ωB97M-V missed three of our five marks. Its reaction enthalpies are off by 7 kJ/mol on average (8%) in 27 cases with no transition metal, which passed, and by 20 (24%) in 14 with one, which missed. Its 16 rates of abstraction are off threefold on average, which passed. Its 12 other rates are off twentyfold, and their changes between like cases by 106%, which missed. The worst are its only two of transition metals: Ti(NMe2)4 with NH3 is ten million times too slow, for no known reason, and Fe(CO)4 with H2, which changes spin, 20,000 times too fast. Its 20 activation energies are off by 7 kJ/mol (42%), which missed. In that order CCSD(T), which lacks that Ti case, is off by 6%, 16%, elevenfold, eightfold and 21%. Four more cases have no calculated rate. Nearly all the rates are of silanes and germanes, and none is of Mo, W, Ru, Rh or Ir, nor of an exchange between centres, a silylation, an addition to an oxo or a transfer of O.", "In 47 random cases with a rate, most of them small, a separate search from other random starts gave one over ten times higher in 1 (2%), by 300,000 times, and over ten times lower in 2.", "DFT refines only the potential's lowest saddle for a stage, unless that fails. "], "molecules": {"Zn(CH3)2": {"spin": "singlet", "reacting_bonds": ["Zn–C 1.94 Å, order 1.01"], "charges_e": ["Zn +0.48"], "dipole_D": 0.0, "symmetry_number": 6}, "HCl": {"spin": "singlet", "reacting_bonds": ["H–Cl 1.28 Å, order 0.99"], "dipole_D": 1.26, "symmetry_number": 1}, "Zn(CH3)Cl": {"spin": "singlet", "reacting_bonds": ["Zn–Cl 2.11 Å, order 1.02"], "charges_e": ["Zn +0.51"], "dipole_D": 2.49, "symmetry_number": 3}, "CH4": {"spin": "singlet", "reacting_bonds": ["H–C 1.10 Å, order 1.00"], "dipole_D": 0.0, "symmetry_number": 12}}, "reaction_enthalpy_at_298_K_kJ_mol": {"ωB97M-V": -157.0, "PW6B95-D3(BJ)": -162.3, "PBE0-D3(BJ)": -157.8, "r²SCAN-D4": -160.7, "CCSD(T)": -154.8, "range": "7.5 kJ/mol, 5% of their mean size", "signs": "agree"}, "of_which_zero_point_kJ_mol": 11.3, "reaction_entropy_at_298_K_J_mol_K": -13.6, "ωB97M-V_reaction_free_energy_at_1_bar_kJ_mol": {"100 °C": -152.1, "200 °C": -150.8, "300 °C": -149.3, "400 °C": -147.7}, "paths": [{"whole_spin": "singlet", "tries": 192, "path": "The lowest found. A lower one may exist.", "stages": [{"saddle_between": "the reactants' complex and the products' complex, by descents in DFT", "imaginary_mode_cm-1": "993i", "enthalpy_over_the_free_reactants_at_298_K_kJ_mol": {"ωB97M-V": 32.7, "PW6B95-D3(BJ)": 27.8, "PBE0-D3(BJ)": 16.9, "r²SCAN-D4": 10.1, "CCSD(T)": 30.8, "range": "22.6 kJ/mol, 96% of their mean size", "signs": "agree"}, "of_which_zero_point_kJ_mol": 0.4, "entropy_at_298_K_J_mol_K": -125.4, "parting": ["Zn–C 2.06 Å, order 0.71", "H–Cl 1.50 Å, order 0.55"], "forming": ["Zn–Cl 2.57 Å, order 0.35", "H–C 1.55 Å, order 0.27"], "charge_on_the_first_reactants_atoms_e": 0.16, "structure_Å": "Zn 0.00 0.00 0.00; C 1.70 -0.75 0.56; H 1.67 -0.99 1.63; H 1.95 -1.67 0.00; H 2.50 -0.02 0.40; C -1.73 0.15 -1.12; H -2.18 -0.84 -0.95; H -1.31 0.19 -2.13; H -2.58 0.86 -1.13; Cl -1.01 2.09 1.11; H -1.46 1.20 0.00"}]}], "rates": {"°C": [100, 200, 300, 400], "log10_rate_constant_cm3_per_molecule_and_s": {"ωB97M-V": [-17.3, -16.3, -15.5, -15.0], "PW6B95-D3(BJ)": [-16.6, -15.7, -15.1, -14.6], "PBE0-D3(BJ)": [-15.1, -14.5, -14.1, -13.8], "r²SCAN-D4": [-14.1, -13.8, -13.5, -13.3], "CCSD(T)": [-17.0, -16.0, -15.4, -14.9], "range": [3.2, 2.5, 2.0, 1.7]}, "ωB97M-V_log10_chance_per_collision": [-7.9, -6.9, -6.3, -5.8], "ωB97M-V_limited_at_300_°C_by": "a saddle", "ωB97M-V_tunnelling_factor_at_the_highest_saddle": [1.9, 1.5, 1.3, 1.2]}, "run_times": ["search over shapes, conformers and spins, with the learned potential OrbMol-v2, 4 runs (2 to 9 atoms): 9 to 19 s each on 4 vCPUs (AMD EPYC, Intel Xeon).", "ωB97X-D3(BJ) relaxations and vibrations, and single points in four functionals, in PySCF, 4 runs (2 to 9 atoms): 8 to 146 s each on 4 vCPUs (AMD EPYC, Intel Xeon).", "search for a reaction's path, with the learned potential OrbMol-v2, 2 runs (11 atoms): 206 to 517 s each on 16 vCPUs (AMD EPYC).", "ωB97X-D3(BJ) saddle search and vibrations, and single points in four functionals, in PySCF (11 atoms): 783 s on 4 vCPUs (AMD EPYC).", "CCSD(T) in a triple-zeta basis, and MP2 in that and a quadruple-zeta one, in PySCF, 3 runs (6 to 11 atoms): 156 to 856 s each on 8 vCPUs (AMD EPYC, Intel Xeon).", "CCSD(T) in a triple-zeta basis, and MP2 in that and a quadruple-zeta one, in PySCF, 2 runs (2 to 5 atoms): 4 to 7 s each on 4 vCPUs (AMD EPYC)."]}